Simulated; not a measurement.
{"formula": "Sr4GeSi", "space_group": "R-3m", "property": "orbital make-up of the electronic states", "method": {"name": "r²SCAN, with Löwdin's projections of the states", "program": "our DFT code", "known_error": "In our tests on 61 crystals, our DFT code and VASP agreed within 0.05 eV on a centre and 1 point on a share nine times in ten, but another choice of orbitals often changes a share by 10 to 60% of itself, and typically moves a centre by 0.1 eV, or by 0.3 for an early metal's d and 0.7 for a metal's p."}, "notes": ["Our DFT code projects the states on free atoms' orbitals, made orthogonal by Löwdin's method, and our own script averages over energy, so counts and shares are approximate.", "A shell's centre is the mean energy of the middle 80% of its filled states, over all its element's atoms, and its marks are the means around their 10% and 90% points. Its count includes its share of the bonds, so a formally empty shell has one too.", "Energies are from the valence-band top, and states are counted down to −17 eV. A shell may have gaps between its marks, so its centre is a mean and needn't be a level. Weight in a distant band can pull a mark far out, and the centre too.", "The shares of the highest filled and the lowest empty state are means over any states that are degenerate with them. Those within 0.3 eV can differ, since a flatter band nearby can outweigh that state.", "The rest of the states lies in shells that aren't named, such as most elements' outer s, or in no orbital, as between the atoms. Most metals' empty p shells aren't projected on, so their neighbours' counts and shares take in part of that weight.", "The empty d shell of Sr is projected on for the shares, and not for the counts.", "The d shell of Sr is wide enough to take in part of the neighbours' states, so its weight in the filled states can be too high."], "values": {"filled_shells": {"Ge 4s": {"electrons_per_atom": 1.7, "centre_eV": -6.94, "lower_mark_eV": -7.1, "upper_mark_eV": -6.3}, "Ge 4p": {"electrons_per_atom": 4.5, "centre_eV": -0.63, "lower_mark_eV": -1.6, "upper_mark_eV": -0.1}, "Si 3p": {"electrons_per_atom": 4.5, "centre_eV": -0.66, "lower_mark_eV": -1.6, "upper_mark_eV": -0.1}}, "shares_within_0.3_eV_of_the_valence_band_top_percent": {"Ge 4p": 39, "Si 3p": 34, "Sr 4d": 23, "the rest": 5}, "shares_within_0.3_eV_of_the_conduction_band_bottom_percent": {"Sr 4d": 80, "Ge 4s": 2, "Ge 4p": 1, "Si 3p": 1, "the rest": 15}, "shares_of_the_highest_filled_state_percent": {"Ge 4p": 48, "Si 3p": 41, "Sr 4d": 6, "the rest": 6}, "shares_of_the_lowest_empty_state_percent": {"Sr 4d": 69, "Ge 4s": 5, "the rest": 26}}, "structure": {"cell": {"a": 5.401, "c": 26.456}, "sites": [["Sr", "6c", 0, 0, 0.1251], ["Sr", "6c", 0, 0, 0.3751], ["Ge", "3a", 0, 0, 0], ["Si", "3b", 0, 0, 0.5]], "relaxed_in": "r²SCAN", "starting_structure": "a guess, made by putting other elements into another crystal's structure, and relaxing or resizing it with learned potentials"}, "ground_state": {"method": "r²SCAN", "program": "our DFT code", "energy_above_hull_meV_per_atom": 7, "magnetic_order": "none"}, "notes_on_the_results": {"notes": ["The remaining notes are on the crystal's structure and ground state.", "At its size, the gap in r²SCAN is typically 20 to 40% too narrow, by our tests, and can be under half the real one."]}, "run_times": {"this_property": ["Our DFT code, r²SCAN single point with density of states, 2 runs (6 atoms, 7×7×7 k-mesh, 12×12×12 k-mesh for the density of states): 14 to 18 s each on 16 vCPUs (AMD EPYC).", "Of these, the runs added for the analysis of the shells (methods run: r²SCAN) used 4.8 vCPU-minutes.", "Of these, the runs added for the analysis of the band edges (methods run: r²SCAN) used 3.7 vCPU-minutes.", "A calculation may also rest on runs that weren't added for it."]}}